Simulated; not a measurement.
{"formula": "Cs2Cu2SeS", "space_group": "Amm2", "property": "effective masses", "method": {"name": "r²SCAN+rVV10 without spin–orbit coupling or phonons, as the bare bands' conductivity masses, averaged over each edge's carriers at 300 K", "program": "The DFT code and BoltzTraP2 26.3.1", "known_error": "In our tests against HSE06 with spin–orbit coupling, r²SCAN's mean masses were 8% off for the electrons of 12 semiconductors and 13% off for the holes of nine, which were mostly too light."}, "notes": ["A carrier's mass is the harmonic mean over directions.", "The distance to the next band is the least at one k-point, among the states within 0.1 eV of the edge.", "Values are capped at 50 mₑ. A heavier mass is only rough, and the interpolation's noise can make it far too light.", "The remaining notes are on the crystal's structure and ground state.", "r²SCAN+rVV10 puts Cu's and Ag's filled d levels too high, so such a compound's gap is typically 0.6 to 1.1 eV too narrow, and can close."], "values": {"electron_mass_mₑ": 0.38, "electron_masses_by_direction_mₑ": {"along a": 0.17, "along b": 0.92, "along c": 1.0}, "electron_density_of_states_mass_mₑ": 0.53, "effective_density_of_conduction_states_at_300_K_per_cm3": 9.6e+18, "conduction_bottom_at": "Γ", "distance_to_the_next_conduction_band_eV": 0.29, "hole_mass_mₑ": 0.69, "hole_masses_by_direction_mₑ": {"along a": 0.24, "along b": 5.0, "along c": "over 50"}, "hole_density_of_states_mass_mₑ": 2.4, "effective_density_of_valence_states_at_300_K_per_cm3": 9.6e+19, "valence_top_at": "Γ", "distance_to_the_next_valence_band_eV": 0.24}, "structure": {"cell": {"a": 5.07, "b": 5.353, "c": 15.064}, "sites": [["Cs", "2a", 0, 0, 0], ["Cs", "2b", 0.5, 0, 0.2912], ["Cu", "4c", 0.2515, 0, 0.6381], ["Se", "2a", 0, 0, 0.7624], ["S", "2b", 0.5, 0, 0.5231]], "relaxed_in": "r²SCAN+rVV10", "starting_structure": "a guess, made by putting other elements into another crystal's structure, and relaxing or resizing it with learned potentials"}, "ground_state": {"method": "r²SCAN+rVV10", "program": "dft", "energy_above_hull_meV_per_atom": 2, "magnetic_order": "none"}, "notes_on_the_results": {"notes": ["Holes, whose edge lies at Γ: 0.24 mₑ along a, 4.96 along b and 80 along c, with a harmonic mean of 0.69. Their density-of-states mass, with all bands and valleys, is 2.44 mₑ. At the edge's own wavevector, the next band lies 0.32 eV lower. Among the states within 0.1 eV of the edge, that vertical distance falls to about 0.24 eV."]}, "run_times": {"this_property": ["r²SCAN+rVV10 single point with band energies, 2 runs (6 atoms, 48 k-points): 10 s (bands at 51 k-points) and 13 s (bands at 111 k-points) on 4 vCPUs (AMD EPYC).", "r²SCAN+rVV10 single point with band energies, 4 runs (6 atoms, 48 k-points): from 6 s (bands at 249 k-points) to 8 s (bands at 320 k-points) on 16 vCPUs (AMD EPYC), summing to 27 s.", "BoltzTraP2, band interpolation and Boltzmann transport (6 atoms, 4 bands, 640 irreducible k-points): 20 s on 4 vCPUs (Intel Xeon).", "Together these used 10 vCPU-minutes."]}}